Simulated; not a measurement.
{"formula": "Y2Rh7P4", "space_group": "Pmn2_1", "property": "orbital make-up of the electronic states", "method": {"name": "r²SCAN, with Löwdin's projections of the states", "program": "our DFT code", "known_error": "In our tests on 61 crystals, our DFT code and VASP agreed within 0.05 eV on a centre and 1 point on a share nine times in ten, but another choice of orbitals often changes a share by 10 to 60% of itself, and typically moves a centre by 0.1 eV, or by 0.3 for an early metal's d and 0.7 for a metal's p."}, "notes": ["Our DFT code projects the states on free atoms' orbitals, made orthogonal by Löwdin's method, and our own script averages over energy, so counts and shares are approximate.", "A shell's centre is the mean energy of the middle 80% of its filled states, over all its element's atoms, and its marks are the means around their 10% and 90% points. Its count includes its share of the bonds, so a formally empty shell has one too.", "Energies are from the Fermi level, and states are counted down to −12 eV, or −17 for Y 4d and P 3p. A shell may have gaps between its marks, so its centre is a mean and needn't be a level. Weight in a distant band can pull a mark far out, and the centre too.", "Densities of states are of both spins, and are converged to about 5%, except beside narrow peaks and in dips. Those at the Fermi level are averaged over about 0.1 eV, so beside a steep edge they take in its tail.", "The rest of the states lies in shells that aren't named, such as most elements' outer s, or in no orbital, as between the atoms. Most metals' empty p shells aren't projected on, so their neighbours' counts and shares take in part of that weight.", "The d shell of Y is wide enough to take in part of the neighbours' states, so its weight in the filled states and at the Fermi level can be too high."], "structure": {"cell": {"a": 3.909, "b": 9.566, "c": 10.689}, "sites": [["Y", "2a", 0, 0.0579, 0], ["Y", "2a", 0, 0.4496, 0.2167], ["Rh", "2a", 0, 0.0557, 0.6935], ["Rh", "2a", 0, 0.0968, 0.3048], ["Rh", "2a", 0, 0.3143, 0.7955], ["Rh", "2a", 0, 0.4145, 0.5191], ["Rh", "2a", 0, 0.7003, 0.4874], ["Rh", "2a", 0, 0.7168, 0.8739], ["Rh", "2a", 0, 0.7584, 0.1226], ["P", "2a", 0, 0.1793, 0.505], ["P", "2a", 0, 0.478, 0.9423], ["P", "2a", 0, 0.8116, 0.6769], ["P", "2a", 0, 0.8497, 0.3157]], "relaxed_in": "r²SCAN", "starting_structure": "a guess, made by putting other elements into another crystal's structure, and relaxing or resizing it with learned potentials"}, "values": {"filled_shells": {"Y 4d": {"electrons_per_atom": 2.1, "centre_eV": -2.99, "lower_mark_eV": null, "upper_mark_eV": -0.5}, "Rh 4d": {"electrons_per_atom": 8.3, "centre_eV": -3.07, "lower_mark_eV": -5.9, "upper_mark_eV": -1.1}, "P 3p": {"electrons_per_atom": 3.5, "centre_eV": -5.17, "lower_mark_eV": -6.9, "upper_mark_eV": -1.5}}, "states_at_the_fermi_level_per_eV_per_atom": 0.49, "mean_states_per_eV_per_atom_in_ranges_from_the_fermi_level": {"−1.5 to 0 eV": 0.68, "−0.3 to 0 eV": 0.44, "0 to 0.3 eV": 0.41, "0 to 1.5 eV": 0.42}, "shares_at_the_fermi_level_percent": {"Rh 4d": 61, "P 3p": 17, "Y 4d": 12, "the rest": 10}, "states_at_the_fermi_level_per_eV_per_atom_of_its_element": {"Y 4d": 0.38, "Rh 4d": 0.55, "P 3p": 0.26}}, "ground_state": {"method": "r²SCAN", "program": "our DFT code", "energy_above_hull_meV_per_atom": 1, "magnetic_order": "none"}, "notes_on_the_results": {"notes": ["Part of Y 4d lies far down, among the s bands, which pull its lower mark down to −8.4 eV, so that isn't given as a value.", "Within 1.5 eV of the Fermi level the density of states, per eV and atom and averaged over about 0.1 eV, is highest (1.13) at the lower end of that range. Within 1.5 eV of the Fermi level it is lowest (0.30) at +0.40 eV."]}, "run_times": {"this_property": ["Our DFT code, r²SCAN single point with density of states (26 atoms, 144 k-points, 714-point k-mesh for the density of states): 5.4 min on 16 vCPUs (Intel Xeon)."]}}